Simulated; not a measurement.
{"property": "migration barrier, by several methods", "host": "AlAs", "host_structure": "zinc-blende", "defect": "interstitial Pd", "charge": 0, "unpaired_electrons": 0, "definition": "The highest point of the lowest path that was found on which the guest can travel without end in at least one direction, counted from the defect's lowest form (a form is a relaxed local minimum), at a fixed charge and spin. As for diffusion in equilibrium, the path needn't pass through that form, though a guest that starts there has to get out of it first. The guest may take a host atom's site while that atom stays beside it (within 3.3 Å for the lowest form, unless the path has a lower one, and about 4.7 Å on the way, or 0.3 Å more in the larger cell). It leaves out the energy to form the defect, and any trapping at others. That path is r²SCAN's, for travel in all three dimensions. A rough first look in r²SCAN tried the charges +2, +1 and 0. This one was taken as the lowest of those over part of the gap. It needn't be the stable one at a given Fermi level.", "in_every_method": "The structures are r²SCAN's, in fixed supercells on the host's r²SCAN lattice, and the other methods' values are at those. A method shares the doubts of those that it builds on. There is no zero-point, thermal or spin–orbit term, and the two functionals have no added dispersion term. The values are for supercells with no spin polarisation, and a state with opposite moments on two parts of the defect can be lower.", "check_against_measurements": "The measured barriers were of guests and vacancies, mostly in silicon, all under 2.1 eV, and none of a halogen. RPA+ and CCSD(T) came no nearer than r²SCAN. The search can miss a lower form or path, which no later method would mend, and a measured barrier can include trapping or be along a harder direction.", "methods": [{"method": "r²SCAN", "program": "dft", "how": "Plane-wave PAW DFT, on the host's r²SCAN lattice, with the supercell fixed and all atoms free. Forms were relaxed from many starts and joined by climbing-image elastic bands, in r²SCAN at 420 eV, in 64 sites with 2×2×2 k-points. The search then went on from its low forms and hops in 216 sites with one mean-value k-point. In all it took 66 relaxations and 48 bands in r²SCAN. r²SCAN's barrier is from single points on the deciding structures, at 520 eV with 2×2×2 k-points. Those runs were made earlier, and aren't among the times below.", "known_error": "It missed 20 measured barriers in covalent semiconductors by 0.11 eV on average (at worst 0.75 too low).", "doubts": ["Some of these results are doubtful; see the notes after them."], "barrier_eV": 0.08, "notes_on_the_results": {"doubts": ["The lowest form's or the saddle's largest moves, in the smaller cell and then in HSE06, add up to over 0.8 Å, so HSE06's value is less sure. That was in the earlier runs, in which HSE06 also relaxed the structures."]}}, {"method": "HSE06", "program": "dft", "how": "r²SCAN's value, plus the change from r²SCAN to HSE06 in self-consistent single points, in 64 sites at 520 eV with 2×2×2 k-points.", "known_error": "It missed 20 measured barriers in covalent semiconductors by 0.14 eV on average (at worst 0.76 too low).", "barrier_eV": 0.07}, {"method": "RPA+ on r²SCAN's orbitals", "program": "dft", "how": "r²SCAN's value, plus the change from r²SCAN to exact exchange with random-phase correlation and a local short-range correction, evaluated once on r²SCAN's orbitals. That is for the whole cell of 64 sites at 500 eV, without the cores' correlation, at the one k-point (½, ½, 0).", "known_error": "It missed 19 measured barriers in covalent semiconductors by 0.11 eV on average (at worst 0.78 too low). Another k-point moved its change by up to 0.24 eV in a test with a small gap, and by 0.03 or less in four others.", "barrier_eV": 0.13, "each_run_with_its_scf": ["15.1 minutes on 32 vCPUs, with 19 GiB", "14.9 minutes on 32 vCPUs, with 19 GiB"]}, {"method": "RPA+ on HSE06's orbitals", "program": "dft", "how": "HSE06's value, plus the change from HSE06 to exact exchange with random-phase correlation and a local short-range correction, evaluated once on HSE06's orbitals. That is for the whole cell of 64 sites at 500 eV, without the cores' correlation, at the one k-point (½, ½, 0).", "known_error": "It missed 20 measured barriers in covalent semiconductors by 0.11 eV on average (at worst 0.77 too low). Other k-points moved its change by up to 0.05 eV in five hops in Si and Ge.", "barrier_eV": 0.13, "each_run_with_its_scf": ["20.0 minutes on 32 vCPUs, with 25 GiB", "18.8 minutes on 32 vCPUs, with 25 GiB"]}, {"method": "CCSD(T) embedded in RPA+", "program": "dft", "how": "The value in RPA+ on HSE06's orbitals, plus the change when coupled cluster with singles, doubles and perturbative triples replaces it for 72 electrons on and around 1 Pd, 4 Al and 3 As, in the same cell and at the same k-point. It keeps about 8 to 11 virtual natural orbitals for each occupied one, with an MP2 correction for more. The rest of the crystal stays in RPA+.", "known_error": "It missed 20 measured barriers in covalent semiconductors by 0.11 eV on average (at worst 0.73 too low). A larger region or more virtual orbitals moved it by up to 0.03 eV in five simple closed-shell hops.", "barrier_eV": 0.27, "each_run_with_its_scf_and_rpa": ["96.6 minutes on 60 vCPUs, with 53 GiB", "41.8 minutes on 60 vCPUs, with 53 GiB"]}], "warnings_in_those_runs": {"correlation_precision": "With these settings, the correlated method runs partly below double precision."}, "structures": {"about": "r²SCAN's places in the smaller cell, in Å, of the atoms near the change, at the minimum and then at the saddle, where like atoms are paired by nearness. The saddle needn't lie beside the minimum, so the arrows needn't show a single hop, and an atom's periodic image may be nearer to the guest than the place that is shown. A star marks CCSD(T)'s region.", "unit_cell_ang": [[5.678, 0.0, 0.0], [0.0, 5.678, 0.0], [0.0, 0.0, 5.678]], "supercell_ang": [[0.0, -11.356, 0.0], [-11.356, 0.0, 0.0], [0.0, 0.0, -11.356]], "atoms": ["Pd* 0.00 0.00 0.00 → -1.06 -1.06 -1.06", "Al* 0.28 -2.55 0.28 → 0.32 -2.62 0.32", "Al* 0.28 0.28 -2.55 → 0.32 0.32 -2.62", "Al* -2.55 0.28 0.28 → -2.62 0.32 0.32", "As* 1.83 -1.22 -1.22 → 1.74 -1.15 -1.15", "As* -1.22 -1.22 1.83 → -1.15 -1.15 1.74", "As* -1.22 1.84 -1.22 → -1.15 1.74 -1.15", "Al* -2.56 -2.56 -2.56 → -2.57 -2.56 -2.56", "As 1.68 1.68 1.68 → 1.69 1.69 1.69", "As -1.14 -1.14 -3.98 → -1.14 -1.14 -4.03", "As -1.14 -3.97 -1.14 → -1.14 -4.03 -1.14", "As -3.98 -1.14 -1.14 → -4.03 -1.14 -1.14", "Al 3.13 0.26 0.26 → 3.12 0.28 0.28", "Al 0.25 0.26 3.14 → 0.28 0.28 3.12", "Al 0.25 3.14 0.25 → 0.28 3.12 0.28"]}, "run_times": ["r²SCAN single point, in the DFT code, 2 runs (65 atoms): 36 to 43 s each on 16 vCPUs (AMD EPYC).", "HSE06 single point, in the DFT code, 2 runs (65 atoms): 138 to 154 s each on 16 vCPUs (AMD EPYC).", "RPA+ single point on r²SCAN's orbitals, in the DFT code, 2 runs (65 atoms): 895 to 904 s each on 32 vCPUs (AMD EPYC).", "RPA+ single point on HSE06's orbitals, in the DFT code, 2 runs (65 atoms): 1,129 to 1,202 s each on 32 vCPUs (AMD EPYC).", "CCSD(T) within RPA+ single point on HSE06's orbitals, in the DFT code, with no result, 2 runs (65 atoms): 2,073 to 3,215 s each on 32 vCPUs (AMD EPYC).", "CCSD(T) within RPA+ single point on HSE06's orbitals, in the DFT code, 2 runs (65 atoms): 2,510 to 5,799 s each on 60 vCPUs (AMD EPYC, Intel Xeon)."]}